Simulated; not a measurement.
{"formula": "Ba4Sb2O", "space_group": "I4mm", "property": "infrared spectrum", "method": {"name": "r²SCAN+rVV10, from the harmonic vibrations at Γ and the Born charges, with the response to a field in r²SCAN", "program": "dft", "known_error": "In our tests of r²SCAN on 200 measured infrared and Raman lines of 41 crystals, half of the frequencies were within 1.6% and nine in ten within 7%, soft ones worst, but no intensity was compared with a measurement."}, "notes": ["By symmetry, the optical modes are B1, seen in Raman spectra alone; and 5A1 + 6E, seen in both Raman and infrared spectra.", "Only a few kinds of bond are examined in naming a mode's motion, so it may also stretch others.", "The lines are at their harmonic, transverse frequencies. Stability away from Γ wasn't calculated. Intensities are areas, averaged over directions and for a mole of the formula as it's written. A relative one has the largest as 100, and is null where symmetry forbids the line. Brackets give the direction of the field that is absorbed. Only the main shares of the kinetic energy are given.", "The values leave out spin–orbit coupling.", "The remaining notes are on the crystal's structure and ground state.", "Without spin–orbit coupling, a narrow gap in r²SCAN+rVV10 of a compound of Sb, Te, Hg or Tl can be too wide as well as too narrow.", "With spin–orbit coupling a gap in r²SCAN+rVV10 is usually too narrow, so it needn't be nearer the real one than the gap without."], "values": {"infrared_active_lines": 11, "strongest_line_cm-1": 216, "its_intensity_km_per_mol": 1420, "total_intensity_km_per_mol": 3039, "highest_polar_longitudinal_frequency_cm-1": 260, "lines": [{"frequency_cm-1": 52, "symmetry": "E (⊥ c)", "relative_intensity": 1, "raman_active": true, "kinetic_energy": "Ba 86%"}, {"frequency_cm-1": 57, "symmetry": "E (⊥ c)", "relative_intensity": 2, "raman_active": true, "kinetic_energy": "Ba 72%, Sb 28%"}, {"frequency_cm-1": 60, "symmetry": "B1", "relative_intensity": null, "raman_active": true, "kinetic_energy": "Ba 100%"}, {"frequency_cm-1": 76, "symmetry": "A1 (∥ c)", "relative_intensity": 3, "raman_active": true, "kinetic_energy": "Ba 84%"}, {"frequency_cm-1": 76, "symmetry": "E (⊥ c)", "relative_intensity": 33, "raman_active": true, "kinetic_energy": "Sb 59%, Ba 41%"}, {"frequency_cm-1": 83, "symmetry": "E (⊥ c)", "relative_intensity": 9, "raman_active": true, "kinetic_energy": "Sb 68%, Ba 32%"}, {"frequency_cm-1": 96, "symmetry": "A1 (∥ c)", "relative_intensity": 18, "raman_active": true, "kinetic_energy": "Sb 59%, Ba 41%"}, {"frequency_cm-1": 108, "symmetry": "E (⊥ c)", "relative_intensity": 11, "raman_active": true, "kinetic_energy": "Ba 94%"}, {"frequency_cm-1": 110, "symmetry": "A1 (∥ c)", "relative_intensity": 4, "raman_active": true, "kinetic_energy": "Ba 77%, Sb 21%"}, {"frequency_cm-1": 117, "symmetry": "A1 (∥ c)", "relative_intensity": 5, "raman_active": true, "kinetic_energy": "Sb 82%, Ba 17%"}, {"frequency_cm-1": 215, "symmetry": "A1 (∥ c)", "relative_intensity": 27, "raman_active": true, "kinetic_energy": "O 87%", "motion": "stretches Ba–O"}, {"frequency_cm-1": 216, "symmetry": "E (⊥ c)", "relative_intensity": 100, "raman_active": true, "kinetic_energy": "O 93%", "motion": "stretches Ba–O"}]}, "structure": {"cell": {"a": 5.221, "c": 18.496}, "sites": [["Ba", "2a", 0, 0, 0], ["Ba", "2a", 0, 0, 0.3454], ["Ba", "4b", 0, 0.5, 0.1652], ["Sb", "2a", 0, 0, 0.5298], ["Sb", "2a", 0, 0, 0.8033], ["O", "2a", 0, 0, 0.1463]], "relaxed_in": "r²SCAN+rVV10", "starting_structure": "a guess, made by putting other elements into another crystal's structure, and relaxing or resizing it with learned potentials"}, "ground_state": {"method": "r²SCAN+rVV10", "program": "dft", "energy_above_hull_meV_per_atom": 0, "magnetic_order": "none"}, "notes_on_the_results": {"notes": ["The Born charges, as means over directions and each element's atoms, are 2.57 for Ba, −3.55 for Sb and −3.18 for O."]}, "run_times": {"this_property": ["r²SCAN+rVV10 finite-difference Γ-point phonons with their ground state (7 atoms, 100 k-points): 71 s on 16 vCPUs (Intel Xeon).", "r²SCAN DFPT permittivity and Born charges with their ground state (7 atoms, 100 k-points, 600-point k-mesh for the density and further k-points of its own for the field's response): 41 s on 16 vCPUs (AMD EPYC).", "Together these used 30 vCPU-minutes."]}}